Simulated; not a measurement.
{"material": "F-43m ErNiSb(110) on I-42d AgInS₂(101)", "family": "junctions of semiconductors and insulators", "design": {"substrate": "AgInS2", "film": "ErNiSb", "fit": 1}, "method": "One abrupt interface between two stoichiometric slabs in vacuum, at 0 K, with the film strained to the substrate. Indices are on the axes of each space group's standard setting. Each crystal was relaxed beforehand in r²SCAN+rVV10 in VASP. The learned potential PET-MAD ranked its faces and endings, and with D3 chose the arrangement, and but for magnetic metals and some other magnets set the film's thinning and inner displacements and each slab's far face, which DFT holds as they are. r²SCAN+rVV10 in our DFT code (PAW, 480 eV, dipole correction) relaxed up to 6 Å on each side of the interface, and the same atoms of each slab alone, for up to three pairs of endings. The values are those of the pair with the highest work of separation less the cost of its two cuts, which is the potential's less what the bare slabs gain in DFT. Band edges are those of the unstrained bulk crystals in HSE06, plus any spin–orbit shift from r²SCAN in VASP, lined up by the atoms' potentials in each slab's middle, and followed to the interface along any field there.", "check_against_measurements": {"summary": "The valence offsets were compared with published measurements on 103 pairs, whatever face was measured, and the conduction offsets on 40, many of them derived from measured gaps. They were 0.91 and 0.93 eV off (root mean square). Half of the valence offsets were within 0.38 eV, but 19 missed by over 1 eV, and the worst by 3.9 eV. Sorted afterwards, those with a face that is said to be made neutral by a partly filled plane, or with a warning of a field, did no better than predicting no change, and those with a gap of over 6 eV were about 1.2 eV off. The work and the dipole are unchecked. About a fifth of the library was added after this comparison: most of its magnets, ordered alloys and semimetals, every crystal of over 24 atoms, and those with Pr, Nd or a noble gas.", "properties": {"valence offset": {"bar": "missed, with a mean error in a change of 0.92 eV, against a bar of 0.35 and 1.76 for predicting no change", "least_change_taken_as_resolved": "0.95 eV"}, "conduction offset": {"bar": "missed, with a mean error in a change of 0.70 eV, against a bar of 0.35 and 1.42 for predicting no change", "least_change_taken_as_resolved": "0.95 eV"}}}, "known_limit": "Where our DFT code holds a lanthanide's 4f shell in the core, it uses pslibrary's PAW files with an added f projector. That projector was set by agreement with VASP, so a repeat in VASP isn't wholly independent. Our DFT code often warns that a k-mesh, which is shifted off Γ, lacks the crystal's symmetry. For 107 bulk crystals with that warning, the HSE06 gaps were within 0.1 eV of VASP's. Its effect on the slabs is untested.", "warnings": ["The 4f electrons of Er are held in the core, as for a trivalent atom, by pslibrary's PAW files with an added f projector that was set by agreement with VASP.", "Nothing tests how far the two crystals would react in time, or whether this interface could be grown. Other faces, endings or oxygen contents can give very different values."], "caution": "Some of these results are doubtful; see the notes after them.", "substrate": {"formula": "AgInS2", "space_group": "I-42d", "lattice_lengths_A": [5.877, 5.877, 11.228], "face": "(101)", "cells_in_the_ending": 1, "outer_planes_before_relaxing": "S, In at 0.6 Å, S at 1.2 Å, In at 1.9 Å", "on_the_relaxed_bare_face": "each element's outermost atom lies at a depth of 0.0 Å for S, 1.2 Å for In and 3.0 Å for Ag", "hse06_gap_eV": 1.45, "r2scan_rvv10_gap_without_spin_orbit_coupling_eV": 0.78, "spin_orbit_coupling_included": true, "bare_ionisation_energy_eV": 6.43, "bare_electron_affinity_eV": 4.97}, "film": {"formula": "ErNiSb", "space_group": "F-43m", "lattice_lengths_A": [6.252, 6.252, 6.252], "face": "(110)", "cells_in_the_ending": 1, "outer_planes_before_relaxing": "ErNiSb, ErNiSb at 2.2 Å", "on_the_relaxed_bare_face": "each element's outermost atom lies at a depth of 0.0 Å for Sb, 0.1 Å for Er and 0.3 Å for Ni", "note": "The lattice lengths are the unstrained crystal's, and the bare levels the strained film's.", "hse06_gap_eV": 0.4, "r2scan_rvv10_gap_without_spin_orbit_coupling_eV": 0.38, "spin_orbit_coupling_included": true, "bare_ionisation_energy_eV": 3.88, "bare_electron_affinity_eV": 3.48}, "fit": "4 cells of ErNiSb(110) on 3 of AgInS₂(101), with [1-11] along [1-3-1], in 111.7 Å² and 240 atoms; the film is strained by +1.4% and −0.3% in the plane and −0.1% along its normal", "values": {"valence_offset_eV": 1.2, "conduction_offset_eV": 0.15, "work_of_separation_J_per_m2": 1.69, "shortest_distance_across_A": 2.24, "interface_dipole_eV": -1.35, "alignment": "between types I and II, as the two conduction edges are nearly level"}, "standard_errors": {"valence_offset_eV": 0.2, "conduction_offset_eV": 0.2, "interface_dipole_eV": 0.2}, "definitions": {"valence_offset_eV": "The film's valence edge less the substrate's.", "conduction_offset_eV": "The film's conduction edge less the substrate's.", "work_of_separation_J_per_m2": "The energy to part the interface into two relaxed slabs, with the film still strained.", "shortest_distance_across_A": "The shortest distance between an atom of the substrate and one of the film.", "interface_dipole_eV": "How far joining raises the film's levels against the substrate's, from where a common vacuum level puts them.", "standard_errors": "Rough allowances for tied endings, a field in a slab, charge in r²SCAN's bands or a semimetal's gap on the k-mesh. They aren't statistical, and leave out the method's own error."}, "search": ["the learned potential PET-MAD, with D3's dispersion, relaxed 32 placings of 2 pairs of endings, and has a work of separation of 1.69 J/m² for this one", "AgInS₂ ends, before relaxing and in one cell of its face, in S, In at 0.6 Å, S at 1.2 Å, In at 1.9 Å", "ErNiSb ends, before relaxing and in one cell of its face, in ErNiSb, ErNiSb at 2.2 Å", "the potential has no spin, and was given Y in place of Er"], "other_endings": ["in the same DFT with AgInS₂ ending in Ag, S at 0.7 Å, Ag at 1.3 Å, S at 2.0 Å, which ranks 0.05 J/m² behind: valence offset +0.97 eV, conduction offset −0.09 eV, dipole −1.42 eV and work of separation 1.64 J/m², with a bare ionisation energy of 6.26 eV for AgInS₂ and Ni–S nearest across (its joined cell's furthest atom, of Ag, moved 2.19 Å; less sure, for a rearranged joined cell and the start of a reaction or of mixing)"], "bonding": "shortest distance across 2.24 Å (Ni–S, the film's atom first); contacts within 1.17 times their covalent radii and 0.7 Å of both atoms' shortest: Ni–S 3.6 per nm² at 2.24–2.35 Å, Ni–In 2.7 per nm² at 2.58–2.85 Å, Er–S 7.2 per nm² at 2.59–2.89 Å, Sb–In 2.7 per nm² at 2.83–2.98 Å", "structure": {"cell_A": [[8.815, 6.336, 0.0], [-8.815, 6.336, 0.0], [0.0, 0.0, 60.48]], "symbols": "Ag S Ag S In S In S Ag S Ag S In S In S Ag S Ag S In S In S Ag S Ag S In S In S Ag S Ag S In S In S Ag S Ag S In S In S Ag S Ag S In S In S Ag S Ag S In S In S Ag S Ag S In S In S Ag S Ag S In S In S Ag S Ag S In S In S Ag S Ag S In S In S Ag S Ag S In S In S Ag S Ag S In S In S Ag S Ag S In S In S Er Ni Sb Er Ni Sb Er Ni Sb Er Ni Sb Er Ni Sb Er Ni Sb Er Ni Sb Er Ni Sb Er Ni Sb Er Ni Sb Er Ni Sb Er Ni Sb Er Ni Sb Er Ni Sb Er Ni Sb Er Ni Sb Er Ni Sb Er Ni Sb Er Ni Sb Er Ni Sb Er Ni Sb Er Ni Sb Er Ni Sb Er Ni Sb Er Ni Sb Er Ni Sb Er Ni Sb Er Ni Sb Er Ni Sb Er Ni Sb Er Ni Sb Er Ni Sb Er Ni Sb Er Ni Sb Er Ni Sb Er Ni Sb Er Ni Sb Er Ni Sb Er Ni Sb Er Ni Sb", "substrate_atoms": 120, "positions_from_the_learned_potential_A": [[0.11, 12.24, 7.49], [-1.08, 7.36, 6.88], [3.23, 8.7, 8.23], [-4.55, 4.72, 8.61], [-0.09, 6.77, 9.02], [1.35, 8.65, 9.82], [0.0, 10.63, 10.46], [-7.33, 6.17, 11.03], [2.94, 8.11, 11.75], [-4.35, 3.7, 12.4], [-5.88, 5.62, 13.05], [1.47, 7.57, 13.75], [-0.0, 9.47, 14.35], [1.41, 11.4, 15.0], [2.94, 6.98, 15.65], [-1.47, 8.88, 16.25], [-5.88, 4.5, 16.95], [1.53, 6.42, 17.6], [-0.0, 8.35, 18.25], [1.47, 10.3, 18.96], [-0.0, 12.2, 19.56], [-1.53, 7.78, 20.21], [2.94, 9.71, 20.86], [-4.41, 5.27, 21.45], [-0.0, 7.22, 22.16], [1.53, 9.15, 22.81], [-0.0, 11.07, 23.46], [-1.47, 6.69, 24.16], [2.94, 8.59, 24.76], [-4.47, 4.17, 25.41], [-5.88, 6.1, 26.06], [1.45, 8.01, 26.68], [0.05, 10.07, 27.39], [-7.2, 5.59, 28.12], [2.79, 7.15, 28.65], [-1.51, 9.25, 29.25], [-5.99, 4.52, 29.98], [1.38, 6.79, 30.72], [-0.3, 8.54, 31.31], [0.69, 11.02, 31.48], [3.04, 5.9, 7.49], [-6.96, 7.36, 6.88], [-2.65, 8.7, 8.23], [-1.61, 11.06, 8.61], [-5.96, 6.77, 9.02], [-4.52, 8.65, 9.82], [2.94, 4.29, 10.46], [4.43, 6.17, 11.03], [-2.94, 8.11, 11.75], [-1.41, 10.03, 12.4], [5.88, 5.62, 13.05], [-4.41, 7.57, 13.75], [2.94, 3.13, 14.35], [4.35, 5.06, 15.0], [-2.94, 6.98, 15.65], [1.47, 2.54, 16.25], [5.88, 4.5, 16.95], [-4.35, 6.42, 17.6], [-5.88, 8.35, 18.25], [4.41, 3.96, 18.96], [2.94, 5.86, 19.56], [1.41, 1.45, 20.21], [-2.94, 9.71, 20.86], [-1.47, 11.61, 21.45], [-5.88, 7.22, 22.16], [-4.35, 9.15, 22.81], [2.94, 4.74, 23.46], [-7.35, 6.69, 24.16], [-2.94, 8.59, 24.76], [-1.53, 10.51, 25.41], [5.88, 6.1, 26.06], [-4.31, 7.88, 26.7], [2.79, 3.29, 27.29], [4.38, 5.37, 27.86], [-3.3, 7.4, 29.02], [1.86, 3.01, 29.56], [5.98, 4.97, 29.64], [-4.45, 5.28, 31.87], [-4.84, 8.34, 31.12], [4.52, 5.06, 31.73], [-2.83, 5.9, 7.49], [4.8, 7.36, 6.88], [0.29, 2.36, 8.23], [1.33, 4.72, 8.61], [5.79, 6.77, 9.02], [-1.59, 2.31, 9.82], [-2.94, 4.29, 10.46], [-1.45, 6.17, 11.03], [-0.0, 1.77, 11.75], [1.53, 3.7, 12.4], [-0.0, 5.62, 13.05], [-1.47, 1.24, 13.75], [-2.94, 3.13, 14.35], [-1.53, 5.06, 15.0], [-0.0, 0.65, 15.65], [4.41, 8.88, 16.25], [-0.0, 4.5, 16.95], [7.41, 6.42, 17.6], [5.88, 8.35, 18.25], [-1.47, 3.96, 18.96], [-2.94, 5.86, 19.56], [4.35, 7.78, 20.21], [-0.0, 3.37, 20.86], [1.47, 5.27, 21.45], [5.88, 7.22, 22.16], [-1.41, 2.81, 22.81], [-2.94, 4.74, 23.46], [4.41, 6.69, 24.16], [-0.0, 2.25, 24.76], [1.41, 4.17, 25.41], [-0.0, 6.1, 26.06], [-1.38, 1.59, 26.74], [-2.85, 3.59, 27.3], [-1.47, 5.61, 28.02], [0.16, 1.32, 28.84], [4.39, 9.12, 29.2], [0.31, 4.86, 29.54], [7.27, 6.84, 30.58], [-3.04, 2.48, 31.21], [-0.94, 4.11, 31.52], [4.47, 8.5, 53.55], [6.67, 6.81, 53.34], [4.47, 5.35, 53.6], [6.68, 5.28, 51.28], [-4.34, 3.67, 51.29], [-2.14, 2.13, 51.31], [4.47, 8.45, 49.05], [6.67, 6.86, 49.05], [4.47, 5.28, 49.05], [-2.14, 5.28, 46.84], [-4.34, 3.7, 46.84], [-2.14, 2.11, 46.84], [4.47, 8.45, 44.63], [6.67, 6.86, 44.63], [4.47, 5.28, 44.63], [6.67, 5.28, 42.42], [-4.34, 3.7, 42.42], [-2.14, 2.11, 42.42], [4.47, 8.45, 40.22], [6.67, 6.86, 40.22], [4.47, 5.28, 40.22], [6.66, 5.27, 37.97], [-4.34, 3.72, 38.02], [-2.14, 2.09, 38.0], [4.4, 8.44, 35.85], [6.64, 6.78, 35.72], [4.47, 5.26, 35.62], [6.79, 5.53, 33.12], [-4.32, 3.62, 33.42], [-2.17, 2.24, 33.89], [0.06, 2.17, 53.55], [-6.55, 6.81, 53.34], [0.06, 11.69, 53.6], [-6.55, 5.28, 51.28], [0.06, 3.67, 51.29], [2.27, 2.13, 51.31], [0.06, 2.11, 49.05], [-6.55, 6.86, 49.05], [0.06, 11.62, 49.05], [2.27, 5.28, 46.84], [0.06, 3.7, 46.84], [2.27, 2.11, 46.84], [0.06, 2.11, 44.63], [-6.55, 6.86, 44.63], [0.06, 11.62, 44.63], [-6.55, 5.28, 42.42], [0.06, 3.7, 42.42], [2.27, 2.11, 42.42], [0.06, 2.11, 40.22], [-6.55, 6.86, 40.22], [0.06, 11.62, 40.22], [-6.56, 5.28, 37.98], [0.07, 3.7, 38.0], [2.28, 2.11, 38.01], [0.1, 2.12, 35.81], [-6.54, 6.87, 35.8], [0.02, 11.62, 35.69], [-6.53, 5.41, 33.5], [-0.01, 3.7, 33.52], [2.21, 2.23, 33.55], [0.06, 8.5, 53.55], [2.26, 6.81, 53.34], [0.06, 5.35, 53.6], [2.27, 5.28, 51.28], [0.06, 10.01, 51.29], [2.27, 8.46, 51.31], [0.06, 8.45, 49.05], [2.27, 6.86, 49.05], [0.06, 5.28, 49.05], [-6.55, 5.28, 46.84], [0.06, 10.03, 46.84], [2.27, 8.45, 46.84], [0.06, 8.45, 44.63], [2.27, 6.86, 44.63], [0.06, 5.28, 44.63], [2.27, 5.28, 42.42], [0.06, 10.03, 42.42], [2.27, 8.45, 42.42], [0.06, 8.45, 40.22], [2.27, 6.86, 40.22], [0.06, 5.28, 40.22], [2.27, 5.28, 37.94], [0.05, 10.03, 37.98], [2.25, 8.44, 38.03], [0.11, 8.45, 35.76], [2.27, 6.76, 35.63], [0.08, 5.29, 35.63], [2.21, 5.44, 33.09], [0.09, 9.97, 33.44], [2.33, 8.53, 33.63], [-4.35, 8.5, 53.55], [-2.14, 6.81, 53.34], [-4.34, 5.35, 53.6], [-2.14, 5.28, 51.28], [4.47, 3.67, 51.29], [-2.14, 8.46, 51.31], [-4.34, 8.45, 49.05], [-2.14, 6.86, 49.05], [-4.34, 5.28, 49.05], [6.67, 5.28, 46.84], [4.47, 3.7, 46.84], [-2.14, 8.45, 46.84], [-4.34, 8.45, 44.63], [-2.14, 6.86, 44.63], [-4.34, 5.28, 44.63], [-2.14, 5.28, 42.42], [4.47, 3.7, 42.42], [-2.14, 8.45, 42.42], [-4.34, 8.45, 40.22], [-2.14, 6.86, 40.22], [-4.34, 5.28, 40.22], [-2.11, 5.29, 37.96], [4.47, 3.69, 37.98], [-2.14, 8.44, 37.98], [-4.36, 8.46, 35.76], [-2.11, 6.88, 35.74], [-4.33, 5.3, 35.77], [-2.22, 5.45, 33.38], [4.47, 3.62, 33.42], [-2.14, 8.6, 33.57]], "relaxed_positions_A": [[0.11, 12.24, 7.49], [-1.08, 7.36, 6.88], [3.23, 8.7, 8.23], [-4.55, 4.72, 8.61], [-0.09, 6.77, 9.02], [1.35, 8.65, 9.82], [0.0, 10.63, 10.46], [-7.33, 6.17, 11.03], [2.94, 8.11, 11.75], [-4.35, 3.7, 12.4], [-5.88, 5.62, 13.05], [1.47, 7.57, 13.75], [0.0, 9.47, 14.35], [1.41, 11.4, 15.0], [2.94, 6.98, 15.65], [-1.47, 8.88, 16.25], [-5.88, 4.5, 16.95], [1.53, 6.42, 17.6], [0.0, 8.35, 18.25], [1.47, 10.3, 18.96], [0.0, 12.2, 19.56], [-1.53, 7.78, 20.21], [2.94, 9.71, 20.86], [-4.41, 5.27, 21.45], [0.0, 7.22, 22.16], [1.53, 9.15, 22.81], [0.0, 11.07, 23.46], [-1.47, 6.69, 24.16], [2.94, 8.59, 24.76], [-4.47, 4.17, 25.41], [-5.88, 6.1, 26.06], [1.46, 8.0, 26.67], [0.05, 10.04, 27.39], [-7.23, 5.59, 28.09], [2.81, 7.24, 28.7], [-1.5, 9.29, 29.28], [-6.01, 4.63, 30.03], [1.4, 6.8, 30.78], [-0.31, 8.54, 31.37], [0.66, 11.09, 31.49], [3.04, 5.9, 7.49], [-6.96, 7.36, 6.88], [-2.65, 8.7, 8.23], [-1.61, 11.06, 8.61], [-5.96, 6.77, 9.02], [-4.52, 8.65, 9.82], [2.94, 4.29, 10.46], [4.43, 6.17, 11.03], [-2.94, 8.11, 11.75], [-1.41, 10.03, 12.4], [5.88, 5.62, 13.05], [-4.41, 7.57, 13.75], [2.94, 3.13, 14.35], [4.35, 5.06, 15.0], [-2.94, 6.98, 15.65], [1.47, 2.54, 16.25], [5.88, 4.5, 16.95], [-4.35, 6.42, 17.6], [-5.88, 8.35, 18.25], [4.41, 3.96, 18.96], [2.94, 5.86, 19.56], [1.41, 1.45, 20.21], [-2.94, 9.71, 20.86], [-1.47, 11.61, 21.45], [-5.88, 7.22, 22.16], [-4.35, 9.15, 22.81], [2.94, 4.74, 23.46], [-7.35, 6.69, 24.16], [-2.94, 8.59, 24.76], [-1.53, 10.51, 25.41], [5.88, 6.1, 26.06], [-4.3, 7.87, 26.7], [2.89, 3.35, 27.27], [4.39, 5.42, 27.88], [-3.31, 7.48, 29.05], [1.86, 3.03, 29.5], [5.96, 5.0, 29.7], [-4.45, 5.36, 31.93], [-4.87, 8.37, 31.14], [4.52, 5.12, 31.8], [-2.83, 5.9, 7.49], [4.8, 7.36, 6.88], [0.29, 2.36, 8.23], [1.33, 4.72, 8.61], [5.79, 6.77, 9.02], [-1.59, 2.31, 9.82], [-2.94, 4.29, 10.46], [-1.45, 6.17, 11.03], [0.0, 1.77, 11.75], [1.53, 3.7, 12.4], [0.0, 5.62, 13.05], [-1.47, 1.24, 13.75], [-2.94, 3.13, 14.35], [-1.53, 5.06, 15.0], [0.0, 0.65, 15.65], [4.41, 8.88, 16.25], [0.0, 4.5, 16.95], [7.41, 6.42, 17.6], [5.88, 8.35, 18.25], [-1.47, 3.96, 18.96], [-2.94, 5.86, 19.56], [4.35, 7.78, 20.21], [0.0, 3.37, 20.86], [1.47, 5.27, 21.45], [5.88, 7.22, 22.16], [-1.41, 2.81, 22.81], [-2.94, 4.74, 23.46], [4.41, 6.69, 24.16], [0.0, 2.25, 24.76], [1.41, 4.17, 25.41], [0.0, 6.1, 26.06], [-1.38, 1.6, 26.73], [-2.84, 3.61, 27.32], [-1.46, 5.64, 28.02], [0.17, 1.31, 28.87], [4.35, 9.22, 29.22], [0.32, 4.89, 29.55], [7.25, 6.9, 30.6], [-3.06, 2.54, 31.24], [-0.95, 4.15, 31.52], [4.45, 8.46, 53.45], [6.66, 6.77, 53.24], [4.46, 5.31, 53.5], [6.66, 5.24, 51.18], [-4.36, 3.63, 51.19], [-2.16, 2.09, 51.21], [4.46, 8.41, 48.95], [6.66, 6.82, 48.95], [4.46, 5.24, 48.95], [-2.15, 5.24, 46.74], [-4.36, 3.66, 46.74], [-2.15, 2.07, 46.74], [4.46, 8.41, 44.53], [6.66, 6.82, 44.53], [4.46, 5.24, 44.53], [6.66, 5.24, 42.32], [-4.36, 3.66, 42.32], [-2.15, 2.07, 42.32], [4.46, 8.41, 40.11], [6.66, 6.82, 40.11], [4.46, 5.24, 40.11], [6.64, 5.22, 37.9], [-4.35, 3.68, 37.94], [-2.15, 2.07, 37.94], [4.41, 8.37, 35.82], [6.65, 6.77, 35.71], [4.46, 5.23, 35.61], [6.82, 5.52, 33.11], [-4.32, 3.64, 33.49], [-2.17, 2.24, 33.91], [0.05, 2.13, 53.45], [-6.57, 6.77, 53.24], [0.05, 11.65, 53.5], [-6.56, 5.24, 51.18], [0.05, 3.63, 51.19], [2.25, 2.09, 51.21], [0.05, 2.07, 48.95], [-6.56, 6.82, 48.95], [0.05, 11.58, 48.95], [2.25, 5.24, 46.74], [0.05, 3.66, 46.74], [2.25, 2.07, 46.74], [0.05, 2.07, 44.53], [-6.56, 6.82, 44.53], [0.05, 11.58, 44.53], [-6.56, 5.24, 42.32], [0.05, 3.66, 42.32], [2.25, 2.07, 42.32], [0.05, 2.07, 40.11], [-6.56, 6.82, 40.11], [0.05, 11.58, 40.11], [-6.58, 5.24, 37.91], [0.06, 3.66, 37.93], [2.27, 2.08, 37.95], [0.1, 2.07, 35.78], [-6.55, 6.83, 35.76], [0.01, 11.59, 35.67], [-6.54, 5.38, 33.49], [-0.02, 3.66, 33.54], [2.18, 2.22, 33.54], [0.05, 8.46, 53.45], [2.25, 6.77, 53.24], [0.05, 5.31, 53.5], [2.25, 5.24, 51.18], [0.05, 9.97, 51.19], [2.25, 8.42, 51.21], [0.05, 8.41, 48.95], [2.25, 6.82, 48.95], [0.05, 5.24, 48.95], [-6.56, 5.24, 46.74], [0.05, 9.99, 46.74], [2.25, 8.41, 46.74], [0.05, 8.41, 44.53], [2.25, 6.82, 44.53], [0.05, 5.24, 44.53], [2.25, 5.24, 42.32], [0.05, 9.99, 42.32], [2.25, 8.41, 42.32], [0.05, 8.41, 40.11], [2.25, 6.82, 40.11], [0.05, 5.24, 40.11], [2.26, 5.24, 37.87], [0.04, 9.99, 37.91], [2.23, 8.4, 37.95], [0.07, 8.41, 35.71], [2.25, 6.78, 35.65], [0.07, 5.26, 35.62], [2.2, 5.41, 33.13], [0.11, 9.97, 33.47], [2.33, 8.54, 33.65], [-4.36, 8.46, 53.45], [-2.16, 6.77, 53.24], [-4.36, 5.31, 53.5], [-2.15, 5.24, 51.18], [4.46, 3.63, 51.19], [-2.16, 8.42, 51.21], [-4.36, 8.41, 48.95], [-2.15, 6.82, 48.95], [-4.36, 5.24, 48.95], [6.66, 5.24, 46.74], [4.46, 3.66, 46.74], [-2.15, 8.41, 46.74], [-4.36, 8.41, 44.53], [-2.15, 6.82, 44.53], [-4.36, 5.24, 44.53], [-2.15, 5.24, 42.32], [4.46, 3.66, 42.32], [-2.15, 8.41, 42.32], [-4.36, 8.41, 40.11], [-2.15, 6.82, 40.11], [-4.36, 5.24, 40.11], [-2.13, 5.25, 37.89], [4.45, 3.65, 37.91], [-2.16, 8.41, 37.92], [-4.38, 8.42, 35.71], [-2.14, 6.84, 35.72], [-4.35, 5.26, 35.75], [-2.21, 5.43, 33.38], [4.44, 3.61, 33.45], [-2.19, 8.58, 33.56]], "largest_force_eV_per_A": 0.029}, "notes_on_the_results": {"warnings": ["In r²SCAN's narrower gaps the two crystals' bands overlap, so charge that passes between them may make the offsets too small.", "The joined cell has rearranged, moving an atom of S in AgInS₂ by 2.0 Å, and another search could end elsewhere.", "The crystals have begun to react or mix, and the values include that. These atoms have lost at least half of their shortest bonds to their own crystal, and are bonded to the other: 1 S of AgInS₂ (from In to Ni)."]}, "run_times": ["structure search with the learned potential PET-MAD and D3 (240 atoms): 453 s on 16 vCPUs (AMD EPYC).", "r²SCAN+rVV10 potentials and edges of a bulk crystal in our DFT code, 2 runs (3 to 8 atoms): 5 to 7 s each on 16 vCPUs (AMD EPYC).", "HSE06 band edges of a bulk crystal in our DFT code (8 atoms): 20 s on 16 vCPUs (AMD EPYC).", "HSE06 band edges of a bulk crystal in our DFT code (3 atoms): 26 s on 16 vCPUs (AMD EPYC).", "r²SCAN+rVV10 relaxation of a slab in our DFT code, 5 runs (120 to 240 atoms): 80 to 2,219 s each on 16 vCPUs (AMD EPYC, Intel Xeon).", "r²SCAN+rVV10 single point of a slab in our DFT code, 5 runs (120 to 240 atoms): 73 to 854 s each on 16 vCPUs (Intel Xeon)."]}